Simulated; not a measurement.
{"formula": "LaMgInGe2", "space_group": "P3m1", "property": "orbital make-up of the electronic states", "method": {"name": "r²SCAN, with Löwdin's projections of the states", "program": "our DFT code", "known_error": "In our tests on 61 crystals, our DFT code and VASP agreed within 0.05 eV on a centre and 1 point on a share nine times in ten, but another choice of orbitals often changes a share by 10 to 60% of itself, and typically moves a centre by 0.1 eV, or by 0.3 for an early metal's d and 0.7 for a metal's p."}, "notes": ["Our DFT code projects the states on free atoms' orbitals, made orthogonal by Löwdin's method, and our own script averages over energy, so counts and shares are approximate.", "A shell's centre is the mean energy of the middle 80% of its filled states, over all its element's atoms, and its marks are the means around their 10% and 90% points. Its count includes its share of the bonds, so a formally empty shell has one too.", "Energies are from the valence-band top, and states are counted down to −12 eV, or −17 for La 5d, In 5s, In 5p, Ge 4s and Ge 4p. A shell may have gaps between its marks, so its centre is a mean and needn't be a level. Weight in a distant band can pull a mark far out, and the centre too.", "The shares of the highest filled and the lowest empty state are means over any states that are degenerate with them. Those within 0.3 eV can differ, since a flatter band nearby can outweigh that state.", "The rest of the states lies in shells that aren't named, such as most elements' outer s, or in no orbital, as between the atoms. Most metals' empty p shells aren't projected on, so their neighbours' counts and shares take in part of that weight.", "The d shell of La is wide enough to take in part of the neighbours' states, so its weight in the filled states can be too high.", "The f shell of La is empty in the free atom, so its count is mixed in from other states, and its weight in the filled states depends much on the projection.", "r²SCAN puts the empty f levels of La too low, so their share of the lowest empty states can be too high.", "These states are calculated without spin–orbit coupling, which would split In 5p."], "caution": "The crystal's structure or ground state is in some doubt; see the notes after the results.", "values": {"filled_shells": {"La 5d": {"electrons_per_atom": 2.0, "centre_eV": -2.73, "lower_mark_eV": -7.8, "upper_mark_eV": -1.1}, "La 4f": {"electrons_per_atom": 0.2, "centre_eV": -1.52, "lower_mark_eV": -4.5, "upper_mark_eV": -0.5}, "In 5s": {"electrons_per_atom": 1.1, "centre_eV": -6.46, "lower_mark_eV": -9.9, "upper_mark_eV": -3.8}, "In 5p": {"electrons_per_atom": 2.0, "centre_eV": -3.94, "lower_mark_eV": -9.0, "upper_mark_eV": -1.6}, "Ge 4s": {"electrons_per_atom": 1.4, "centre_eV": -8.53, "lower_mark_eV": -9.9, "upper_mark_eV": -4.9}, "Ge 4p": {"electrons_per_atom": 3.3, "centre_eV": -2.34, "lower_mark_eV": -4.9, "upper_mark_eV": -1.0}}, "shares_within_0.3_eV_of_the_valence_band_top_percent": {"Ge 4p": 67, "La 4f": 14, "La 5d": 8, "In 5p": 6, "Ge 4s": 1, "In 5s": 1, "the rest": 3}, "shares_within_0.3_eV_of_the_conduction_band_bottom_percent": {"La 5d": 58, "Ge 4p": 18, "In 5p": 5, "In 5s": 4, "La 4f": 3, "Ge 4s": 2, "the rest": 10}, "shares_of_the_highest_filled_state_percent": {"Ge 4p": 76, "La 4f": 19, "In 5p": 2, "La 5d": 1, "the rest": 2}, "shares_of_the_lowest_empty_state_percent": {"La 5d": 73, "Ge 4p": 10, "In 5p": 3, "In 5s": 3, "La 4f": 1, "Ge 4s": 1, "the rest": 8}}, "structure": {"cell": {"a": 4.474, "c": 7.275}, "sites": [["La", "1a", 0, 0, 0], ["Mg", "1b", "1/3", "2/3", 0.356], ["In", "1c", "2/3", "1/3", 0.6221], ["Ge", "1b", "1/3", "2/3", 0.7571], ["Ge", "1c", "2/3", "1/3", 0.2433]], "relaxed_in": "r²SCAN", "starting_structure": "a guess, made by putting other elements into another crystal's structure, and relaxing or resizing it with learned potentials"}, "ground_state": {"method": "r²SCAN", "program": "our DFT code", "energy_above_hull_meV_per_atom": 0, "magnetic_order": "none"}, "notes_on_the_results": {"notes": ["The remaining notes are on the crystal's structure and ground state.", "In r²SCAN, a gap as narrow as this crystal's is often half the real one, or less."]}, "run_times": {"this_property": ["Our DFT code, r²SCAN single point with density of states (5 atoms, 405 k-points, 1,568-point k-mesh for the density of states): 38 s on 4 vCPUs (AMD EPYC)."]}}